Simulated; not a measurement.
{"formula": "Ba3As2O6", "space_group": "P-1", "property": "elastic stiffness", "method": {"name": "r²SCAN, from the stresses under strains of about 1% with the atoms relaxed, at 0 K", "program": "dft", "known_error": "In our tests of r²SCAN on semiconductors and insulators without moments, the bulk modulus was typically 6% from the measured one (167 crystals), and the shear modulus 4%, mostly too high (57)."}, "notes": ["The constants are the independent ones, in Voigt's notation, with x along a and y in the plane of a and b.", "The first three moduli are a polycrystal's, as Hill's means of Reuss's and Voigt's bounds, and they give the sound speeds and the Debye temperature. The hydrostatic bulk modulus is a single crystal's, in the limit of zero pressure. The minimum conductivity is Cahill's estimate of what vibrations alone would carry in the same solid fully disordered, at high temperature, and isn't the crystal's.", "An elastically stable crystal can still have unstable vibrations.", "The remaining notes are on the crystal's structure and ground state.", "The gap in r²SCAN is typically 20 to 30% too narrow, by our tests."], "structure": {"cell": {"a": 5.894, "b": 9.458, "c": 12.13, "alpha": 104.24, "beta": 90.29, "gamma": 107.35}, "sites": [["Ba", "1a", 0, 0, 0], ["Ba", "2i", 0.1362, 0.2803, 0.7954], ["Ba", "2i", 0.2296, 0.3894, 0.2065], ["Ba", "2i", 0.3932, 0.7867, 0.4595], ["Ba", "2i", 0.4888, 0.9705, 0.8018], ["As", "2i", 0.0387, 0.0838, 0.3677], ["As", "2i", 0.2394, 0.5003, 0.5978], ["As", "2i", 0.3231, 0.6663, 0.9966], ["O", "2i", 0.0148, 0.5651, 0.3288], ["O", "2i", 0.0338, 0.0842, 0.2195], ["O", "2i", 0.0851, 0.7451, 1.0012], ["O", "2i", 0.2111, 0.9576, 0.3575], ["O", "2i", 0.2559, 0.0374, 0.6384], ["O", "2i", 0.373, 0.6777, 0.1415], ["O", "2i", 0.3673, 0.6942, 0.6757], ["O", "2i", 0.4212, 0.414, 0.6571], ["O", "2i", 0.4363, 0.1752, 0.0189]], "relaxed_in": "r²SCAN", "starting_structure": "a guess, made by putting other elements into another crystal's structure, and relaxing or resizing it with learned potentials"}, "values": {"bulk_modulus_GPa": 52.3, "shear_modulus_GPa": 22.9, "young_modulus_GPa": 59.9, "poisson_ratio": 0.31, "elastically_stable": true, "elastic_constants_GPa": {"C11": 90.1, "C12": 33.6, "C13": 41.9, "C22": 84.0, "C23": 41.0, "C33": 68.0, "C44": 28.3, "C55": 19.8, "C66": 28.9, "C14": -4.0, "C15": 1.4, "C16": 3.2, "C24": -3.5, "C25": -1.2, "C26": 1.5, "C34": -5.2, "C35": -0.5, "C36": -1.1, "C45": -0.9, "C46": -0.1, "C56": -1.9}, "density_g_per_cm3": 5.26, "hydrostatic_bulk_modulus_GPa": 51.8, "bulk_modulus_bounds_GPa": [51.8, 52.8], "shear_modulus_bounds_GPa": [22.0, 23.8], "universal_anisotropy_index": 0.42, "bulk_over_shear_modulus": 2.28, "young_moduli_along_x_y_z_GPa": [62.4, 58.0, 39.0], "linear_compressibilities_along_x_y_z_per_TPa": [5.26, 6.0, 8.07], "longitudinal_sound_speed_km_per_s": 3.97, "transverse_sound_speed_km_per_s": 2.09, "mean_sound_speed_km_per_s": 2.33, "debye_temperature_K": 261, "minimum_lattice_thermal_conductivity_W_per_m_K": 0.64}, "ground_state": {"method": "r²SCAN", "program": "dft", "energy_above_hull_meV_per_atom": 0, "magnetic_order": "none"}, "run_times": {"this_property": ["r²SCAN relaxation in a fixed cell for the elastic constants, 13 runs (33 atoms, 36 k-points): from 32 s (4 steps) to 53 s (6 steps) on 16 vCPUs (AMD EPYC), summing to 9.5 min."]}}